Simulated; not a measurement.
{"formula": "MgRh4Si6", "space_group": "I-42m", "property": "Bader charges", "method": {"name": "r²SCAN, with Bader's analysis of the density", "program": "our DFT code", "known_error": "In our tests on over 100 crystals, our DFT code's and VASP's mean charges of an element differed by 0.01 e in the median, and by about 0.3 e at most, in perchlorates, where our DFT code's match a calculation with all the electrons."}, "notes": ["Sites are numbered by element in the order of the structure's list, and are given only where an element's atoms differ by 0.05 e or more.", "A Bader charge is not an oxidation state: in a salt it's usually smaller, and in an alloy it also counts how the atoms share the space.", "Our own script averages the atoms' charges, and gives any maximum of the density on a bond between two like atoms of a non-metal or metalloid to those atoms.", "Electrons between the atoms, as in an electride, count as an atom's unless the density has a maximum there."], "structure": {"cell": {"a": 6.256, "c": 8.792}, "sites": [["Mg", "2a", 0, 0, 0], ["Rh", "8i", 0.1908, 0.1908, 0.417], ["Si", "4c", 0, 0.5, 0], ["Si", "8i", 0.1575, 0.1575, 0.7017]], "relaxed_in": "r²SCAN", "starting_structure": "a guess, made by putting other elements into a known structure and scaling its cell"}, "values": {"mean_charges_e": {"Mg": 1.64, "Rh": -1.38, "Si": 0.65}, "charges_of_unlike_sites_e": {"Si1": 0.68, "Si2": 0.63}, "mean_basin_volumes_Å3": {"Mg": 6.1, "Rh": 20.1, "Si": 14.3}}, "ground_state": {"method": "r²SCAN", "program": "our DFT code", "energy_above_hull_meV_per_atom": 76, "magnetic_order": "none"}, "run_times": {"this_property": ["Our DFT code, r²SCAN single point with Bader charges (11 atoms, 8×8×8 k-mesh): 21 s on 4 vCPUs (AMD EPYC)."]}}